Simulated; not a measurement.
{"property": "ideal tensile strength", "host": "SiO2", "host_structure": "rutile-type", "load": "tension along [1 0 0]", "series": ["Ideal strengths of rutile-type SiO2", "The ideal strength of rutile-type crystals in tension along [1 0 0]"], "definition": "The crystal is stretched along [1 0 0], which is z, with its atoms and the other five stresses relaxed. The x axis is along [0 1 0]. The ideal strength is the first peak of the true stress against the engineering strain, along a path that keeps the cell's periodicity and the symmetry that the load leaves. It is an upper bound for a crystal with no defects, and real ones usually fail far below it.", "method": "r²SCAN, PBEsol and RPBE each relaxed the crystal and followed its own path, in VASP 6.6.1 (a patched build), in a cell of 6 atoms with 432 k-points and Gaussian smearing of 0.07 eV. All values are from plane waves to 600 eV and the PAW datasets Si and O_GW_new. Stresses were corrected for the basis's Pulay stress. An optimiser of ours relaxed whatever the load's symmetry leaves free, until what was left should change the stress by about 1% or 0.02 GPa, though a point, even the peak, can be some 6% high where the crystal is about to give way. The highest point was then nudged, within that symmetry, and relaxed again more tightly. A fall of under 2% or 0.03 GPa isn't counted as a peak. The peak is the highest calculated point, so its strain can be off by half a step, and its stress can be about 2% low. HSE06 is a single point at r²SCAN's peak, on 64 k-points. Its stress is the slope of its energy along that path, with r²SCAN's change to the finer mesh added, so it only estimates its own peak. The runs had no spin. r²SCAN's path was tested near its highest stress, and further back if it was unstable there. The test took the phonons by finite displacements (Phonopy), at the 4 wavevectors of a supercell of 24 atoms with 36 k-points, and long waves in every direction from the elastic constants under that stress. It misses instabilities at other wavevectors, and any that has healed by that strain. Wavevectors are in the conventional cell's reciprocal vectors. A long wave's stiffness isn't given where a phonon at Γ is imaginary. Gaps are those on the k-mesh. There is no spin–orbit coupling, zero-point motion or temperature.", "known_errors": "On the cases calculated so far, the main method missed its check against published measurements, most of them taken from abstracts or at second hand: the limit in tension should be at least the strength of the best whiskers, nanowires and sheets, and was 2.4 times that at the median of 31 axes. But it was over 10% below in 5, mostly fcc metals along [1 1 0], whose measurements are themselves doubtful. Over all, the order was right in 84% of the pairs whose measurements differ by over 30%. In a sample of cases, a finer k-mesh with less smearing moved most peaks by under 1%, but several metals' by up to 7%. Where a curve pauses, the mesh can also decide whether that pause counts as the first peak, and so change the value severalfold. Single points in a second code, our DFT code, on the same structures gave most peak stresses within 2%, and all over 1 GPa within 6%. Where PBEsol's peak was estimated in the same way as HSE06's, as a test, it missed that functional's own by 1% at the median, but by over 10% in a few cases.", "peak_stress_GPa": {"r2SCAN": 36.0, "PBEsol": 34.9, "RPBE": 24.8, "HSE06": 35.7}, "agreement": "The methods span 11.2 GPa, or 34% of their mean size.", "strain_at_the_peak_percent": {"r2SCAN": 20.0, "PBEsol": 20.0, "RPBE": 17.5}, "how_the_path_ends": {"r2SCAN, PBEsol and RPBE": "The stress passes through a smooth peak."}, "earlier_instability": "In r²SCAN the path becomes unstable at about 10.9% strain and 29.5 GPa, which is 82% of its highest stress, by a soft phonon at q = (0, 0, 0.5). Beyond that the crystal would leave this path. It may fail there, or turn into a less symmetric form that carries more, which wasn't followed.", "peak_stress_over_modulus_under_this_load_r2SCAN": 0.106, "unstrained_crystal": {"space_group": "P4_2/mnm (136)", "conventional_cell_to_which_the_indices_refer": {"r2SCAN": {"a_ang": 4.186, "c_ang": 2.67}, "PBEsol": {"a_ang": 4.197, "c_ang": 2.681}, "RPBE": {"a_ang": 4.272, "c_ang": 2.697}}, "modulus_under_this_load_from_the_elastic_constants_r2SCAN_GPa": 339, "the_same_from_a_parabola_through_the_path's_first_three_points_r2SCAN_GPa": 337, "structure_r2SCAN": {"cell_ang": [[0.0, 0.0, 4.186], [4.186, 0.0, 0.0], [0.0, 2.67, 0.0]], "atoms_ang": ["Si 0.000 0.000 0.000", "Si 2.093 1.335 2.093", "O 1.282 0.000 1.282", "O 2.904 0.000 2.904", "O 3.375 1.335 0.811", "O 0.811 1.335 3.375"]}}, "path_r2SCAN": {"columns": ["strain_percent", "stress_GPa", "energy_meV_per_atom", "volume_change_percent", "strain_along_x_percent", "strain_along_y_percent", "the_Si–O_bond_that_stretches_most_ang", "gap_eV"], "rows": ["0.0 | 0.0 | 0.0 | 0.0 | 0.0 | 0.0 | 1.813 | 6.51", "1.0 | 3.35 | 0.8 | 0.5 | -0.4 | -0.2 | 1.821 | 6.46", "2.5 | 8.28 | 5.0 | 1.2 | -0.9 | -0.4 | 1.834 | 6.4", "5.0 | 15.9 | 19.5 | 2.4 | -1.6 | -0.9 | 1.862 | 6.32", "7.5 | 22.7 | 42.4 | 3.8 | -2.1 | -1.4 | 1.893 | 6.26", "10.0 | 28.1 | 72.1 | 5.4 | -2.4 | -1.9 | 1.93 | 6.18", "12.5 | 32.0 | 107.1 | 7.1 | -2.5 | -2.4 | 1.971 | 6.0", "15.0 | 34.5 | 145.6 | 9.1 | -2.4 | -2.8 | 2.014 | 5.77", "17.5 | 35.7 | 186.2 | 11.1 | -2.3 | -3.2 | 2.06 | 5.57", "20.0 | 36.0 | 227.6 | 13.3 | -2.0 | -3.6 | 2.108 | 5.4", "22.5 | 35.3 | 268.6 | 15.6 | -1.7 | -4.0 | 2.157 | 5.26", "25.0 | 34.3 | 308.6 | 18.1 | -1.3 | -4.3 | 2.206 | 5.14"]}, "tests_of_stability_r2SCAN": {"columns": ["strain_percent", "lowest_phonon", "stiffness_of_the_softest_long_wave_GPa"], "rows": ["10.0 | 3.45 THz at q = (0, 0, 0.5) | 117.7", "12.5 | 4.61i THz at q = (0, 0, 0.5) | 89.8", "15.0 | 6.96i THz at q = (0, 0, 0.5) | –", "17.5 | 8.30i THz at q = (0, 0, 0.5) | –"]}, "path_PBEsol_strain_percent_and_stress_GPa": "0.0 -0.03; 1.0 3.05; 2.5 7.57; 5.0 14.7; 7.5 21.0; 10.0 26.4; 12.5 30.3; 15.0 33.0; 17.5 34.2; 20.0 34.9; 22.5 34.2; 25.0 33.6", "path_RPBE_strain_percent_and_stress_GPa": "0.0 0.0; 1.0 2.83; 2.5 6.8; 5.0 12.7; 7.5 17.6; 10.0 21.1; 12.5 23.4; 15.0 24.5; 17.5 24.8; 20.0 24.2", "at_the_highest_stress_r2SCAN": {"space_group": "Pnnm (58)", "stresses_xx_yy_zz_yz_xz_xy_GPa_tension_positive": [0.08, -0.01, 36.0, 0.0, 0.0, 0.0], "bonds_in_the_cell_with_their_lengths_unstrained_and_here_ang": ["4 Si–O: 1.81 to 2.11", "8 Si–O: 1.76 to 1.73"], "structure": {"cell_ang": [[0.0, 0.0, 5.023], [4.102, 0.0, 0.0], [0.0, 2.573, 0.0]], "atoms_ang": ["Si 0.000 0.000 0.000", "Si 2.051 1.286 2.512", "O 1.208 0.000 1.727", "O 2.894 0.000 3.296", "O 3.259 1.286 0.784", "O 0.843 1.286 4.239"]}}, "gaps_there_on_HSE06's_mesh_eV": {"HSE06": 6.44, "r2SCAN": 5.4}, "run_times": ["r²SCAN relaxation of the crystal, in VASP (6 atoms): 101 s on 16 vCPUs (AMD EPYC).", "r²SCAN relaxations along the path, in VASP (6 atoms): 320 s on 16 vCPUs (AMD EPYC).", "HSE06 single point at the peak, in VASP (6 atoms): 125 s on 32 vCPUs (AMD EPYC).", "r²SCAN single point at the peak, in VASP (6 atoms): 15 s on 16 vCPUs (Intel Xeon).", "r²SCAN phonons and stiffness of the unstrained crystal, in VASP (24 atoms): 247 s on 32 vCPUs (AMD EPYC).", "r²SCAN phonons and stiffness of the strained crystal, in VASP, 4 runs (24 atoms): 313 to 422 s each on 32 vCPUs (AMD EPYC, Intel Xeon).", "PBEsol relaxation of the crystal, in VASP (6 atoms): 21 s on 16 vCPUs (AMD EPYC).", "PBEsol relaxations along the path, in VASP (6 atoms): 208 s on 16 vCPUs (AMD EPYC).", "RPBE relaxation of the crystal, in VASP (6 atoms): 21 s on 16 vCPUs (Intel Xeon).", "RPBE relaxations along the path, in VASP (6 atoms): 147 s on 16 vCPUs (AMD EPYC)."]}